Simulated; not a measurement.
{"formula": "SrPd2Al8", "space_group": "C2/m", "property": "Bader charges", "method": {"name": "r²SCAN, with Bader's analysis of the density", "program": "our DFT code", "known_error": "In our tests on over 100 crystals, our DFT code's and VASP's mean charges of an element differed by 0.01 e in the median, and by about 0.3 e at most, in perchlorates, where our DFT code's match a calculation with all the electrons."}, "notes": ["Sites are numbered by element in the order of the structure's list, and are given only where an element's atoms differ by 0.05 e or more.", "A Bader charge is not an oxidation state: in a salt it's usually smaller, and in an alloy it also counts how the atoms share the space.", "Our own script averages the atoms' charges, and gives any maximum of the density on a bond between two like atoms of a non-metal or metalloid to those atoms.", "Electrons between the atoms, as in an electride, count as an atom's unless the density has a maximum there."], "structure": {"cell": {"a": 11.565, "b": 4.435, "c": 9.334, "beta": 123.71}, "sites": [["Sr", "2a", 0, 0, 0], ["Pd", "4i", 0.1961, 0, 0.7677], ["Al", "4i", 0.0689, 0, 0.4182], ["Al", "4i", 0.2943, 0, 0.3681], ["Al", "4i", 0.3383, 0, 0.1051], ["Al", "4i", 0.3773, 0, 0.6972]], "relaxed_in": "r²SCAN", "starting_structure": "a guess, made by putting other elements into another crystal's structure, and relaxing or resizing it with learned potentials"}, "values": {"mean_charges_e": {"Sr": 1.28, "Pd": -3.24, "Al": 0.65}, "charges_of_unlike_sites_e": {"Al1": 0.77, "Al2": 0.7, "Al3": 1.0, "Al4": 0.13}, "mean_basin_volumes_Å3": {"Sr": 18.4, "Pd": 32.5, "Al": 14.5}}, "ground_state": {"method": "r²SCAN", "program": "our DFT code", "energy_above_hull_meV_per_atom": 0, "magnetic_order": "none"}, "run_times": {"this_property": ["Our DFT code, r²SCAN single point with Bader charges (11 atoms, 450 k-points): 16 s on 16 vCPUs (AMD EPYC)."]}}